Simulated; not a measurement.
{"series": "RhSi (B20) with any excess held in solution", "what_changes": "the composition", "about": "These values are gathered from the members' own records, and the series may have further members that aren't given here. A pair of members is compared in the methods that have both. The methods disagree on it if two put it in opposite orders, each by more than any stated margin, and it's otherwise too close to tell if one is within that margin. Signs are counted likewise. A percentage is null where the mean size is within the margin. Agreement between methods doesn't show that they're right.", "quantities": [{"quantity": "the activation energy for carrying Rh through the bulk, in the direction where it's least, in eV", "methods_and_checks": ["Plane-wave DFT, on the structures of each member's meta-GGA, which began from a learned potential's search. PBEsol and RPBE are single points. An activation energy is the slope of the net transport's Arrhenius plot at 300 °C, with dilute defects in equilibrium, and includes their formation. In a compound a tracer's can be lower. This method missed its lab check. The main method differed from the measured values of 12 energies of vacancies' formation and migration by 12% on average; 5 elements' activation energies of self-diffusion by 3% on average; 5 elements' diffusion coefficients at high temperatures by a factor of 6.9 on average (all too low); 7 tracers' activation energies in compounds by 27% on average (5 too high); and 4 tracers' diffusion coefficients in compounds by a factor of 110 on average (all too low). Those are in Al, Co, Cu, Mo, MoSi2, Ni2Si, Ni3Al, NiAl, TiAl and W, and we found no firm value for Ru, Rh or Ir. Only the compounds' tracers were outside our limits. Compounds were taken as exactly stoichiometric, though a slight excess of one element can move their energies by more than these misses."], "members": [{"member": "0.2 at.% more Si", "r²SCAN": 2.81, "PBEsol": 2.87, "RPBE": 2.55}, {"member": "stoichiometric", "note": "For the divacancy: The potential's search left paths untried or unsettled that might be lower.", "r²SCAN": 3.41, "PBEsol": 3.75, "RPBE": 3.06}, {"member": "0.2 at.% more Rh", "r²SCAN": 0.7, "PBEsol": 1.07, "RPBE": 0.56}], "agreement": {"margin": 0.05, "all methods": {"on_each_member's_sign": {"agree": 3, "disagree": 0}, "on_each_pair's_order": {"agree": 3, "disagree": 0}}, "PBEsol against r²SCAN": {"on_each_member's_sign": {"agree": 3, "disagree": 0}, "on_each_pair's_order": {"agree": 3, "disagree": 0}, "mean_difference": 0.257, "mean_absolute_difference_as_percent_of_the_mean_size": 11.1, "mean_absolute_difference_in_changes_between_members_as_percent_of_their_mean_size": 11.4}, "RPBE against r²SCAN": {"on_each_member's_sign": {"agree": 3, "disagree": 0}, "on_each_pair's_order": {"agree": 3, "disagree": 0}, "mean_difference": -0.25, "mean_absolute_difference_as_percent_of_the_mean_size": 10.8, "mean_absolute_difference_in_changes_between_members_as_percent_of_their_mean_size": 7.7}}}, {"quantity": "the activation energy for carrying Si through the bulk, in the direction where it's least, in eV", "methods_and_checks": ["Plane-wave DFT, on the structures of each member's meta-GGA, which began from a learned potential's search. PBEsol and RPBE are single points. An activation energy is the slope of the net transport's Arrhenius plot at 300 °C, with dilute defects in equilibrium, and includes their formation. In a compound a tracer's can be lower. This method missed its lab check. The main method differed from the measured values of 12 energies of vacancies' formation and migration by 12% on average; 5 elements' activation energies of self-diffusion by 3% on average; 5 elements' diffusion coefficients at high temperatures by a factor of 6.9 on average (all too low); 7 tracers' activation energies in compounds by 27% on average (5 too high); and 4 tracers' diffusion coefficients in compounds by a factor of 110 on average (all too low). Those are in Al, Co, Cu, Mo, MoSi2, Ni2Si, Ni3Al, NiAl, TiAl and W, and we found no firm value for Ru, Rh or Ir. Only the compounds' tracers were outside our limits. Compounds were taken as exactly stoichiometric, though a slight excess of one element can move their energies by more than these misses."], "members": [{"member": "0.2 at.% more Si", "r²SCAN": 2.96, "PBEsol": 3.44, "RPBE": 2.71}, {"member": "stoichiometric", "note": "For the divacancy: The potential's search left paths untried or unsettled that might be lower.", "r²SCAN": 1.83, "PBEsol": 2.13, "RPBE": 1.7}, {"member": "0.2 at.% more Rh", "r²SCAN": 0.77, "PBEsol": 1.14, "RPBE": 0.7}], "agreement": {"margin": 0.05, "all methods": {"on_each_member's_sign": {"agree": 3, "disagree": 0}, "on_each_pair's_order": {"agree": 3, "disagree": 0}}, "PBEsol against r²SCAN": {"on_each_member's_sign": {"agree": 3, "disagree": 0}, "on_each_pair's_order": {"agree": 3, "disagree": 0}, "mean_difference": 0.383, "mean_absolute_difference_as_percent_of_the_mean_size": 20.7, "mean_absolute_difference_in_changes_between_members_as_percent_of_their_mean_size": 8.2}, "RPBE against r²SCAN": {"on_each_member's_sign": {"agree": 3, "disagree": 0}, "on_each_pair's_order": {"agree": 3, "disagree": 0}, "mean_difference": -0.15, "mean_absolute_difference_as_percent_of_the_mean_size": 8.1, "mean_absolute_difference_in_changes_between_members_as_percent_of_their_mean_size": 8.2}}}, {"quantity": "the activation energy for carrying whole formula units through the bulk, in the direction where it's least, in eV", "methods_and_checks": ["Plane-wave DFT, on the structures of each member's meta-GGA, which began from a learned potential's search. PBEsol and RPBE are single points. An activation energy is the slope of the net transport's Arrhenius plot at 300 °C, with dilute defects in equilibrium, and includes their formation. In a compound a tracer's can be lower. This method missed its lab check. The main method differed from the measured values of 12 energies of vacancies' formation and migration by 12% on average; 5 elements' activation energies of self-diffusion by 3% on average; 5 elements' diffusion coefficients at high temperatures by a factor of 6.9 on average (all too low); 7 tracers' activation energies in compounds by 27% on average (5 too high); and 4 tracers' diffusion coefficients in compounds by a factor of 110 on average (all too low). Those are in Al, Co, Cu, Mo, MoSi2, Ni2Si, Ni3Al, NiAl, TiAl and W, and we found no firm value for Ru, Rh or Ir. Only the compounds' tracers were outside our limits. Compounds were taken as exactly stoichiometric, though a slight excess of one element can move their energies by more than these misses."], "members": [{"member": "0.2 at.% more Si", "r²SCAN": 2.81, "PBEsol": 3.33, "RPBE": 2.55}, {"member": "stoichiometric", "note": "For the divacancy: The potential's search left paths untried or unsettled that might be lower.", "r²SCAN": 3.41, "PBEsol": 3.75, "RPBE": 3.06}, {"member": "0.2 at.% more Rh", "r²SCAN": 0.7, "PBEsol": 1.07, "RPBE": 0.56}], "agreement": {"margin": 0.05, "all methods": {"on_each_member's_sign": {"agree": 3, "disagree": 0}, "on_each_pair's_order": {"agree": 3, "disagree": 0}}, "PBEsol against r²SCAN": {"on_each_member's_sign": {"agree": 3, "disagree": 0}, "on_each_pair's_order": {"agree": 3, "disagree": 0}, "mean_difference": 0.41, "mean_absolute_difference_as_percent_of_the_mean_size": 17.8, "mean_absolute_difference_in_changes_between_members_as_percent_of_their_mean_size": 6.6}, "RPBE against r²SCAN": {"on_each_member's_sign": {"agree": 3, "disagree": 0}, "on_each_pair's_order": {"agree": 3, "disagree": 0}, "mean_difference": -0.25, "mean_absolute_difference_as_percent_of_the_mean_size": 10.8, "mean_absolute_difference_in_changes_between_members_as_percent_of_their_mean_size": 7.7}}}]}